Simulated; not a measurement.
{"formula": "C2H7CmO8S", "space_group": "P-1", "property": "Bader charges", "method": {"name": "r²SCAN+rVV10, with Bader's analysis of the density", "program": "our DFT code", "known_error": "In our tests on over 100 crystals, our DFT code's and VASP's mean charges of an element differed by 0.01 e in the median, and by about 0.3 e at most, in perchlorates, where our DFT code's match a calculation with all the electrons."}, "notes": ["Sites are numbered by element in the order of the structure's list, and are given only where an element's atoms differ by 0.05 e or more.", "A Bader charge is not an oxidation state: in a salt it's usually smaller, and in an alloy it also counts how the atoms share the space.", "Our own script averages the atoms' charges, and gives any maximum of the density on a bond between two like atoms of a non-metal or metalloid to those atoms.", "The values leave out spin–orbit coupling.", "The remaining notes are on the crystal's structure and ground state.", "Nearly all the compounds of Cm from which the hull is built are copies of like elements' compounds, so a missing competing phase is likelier than usual.", "The gap in r²SCAN+rVV10 is typically 20 to 30% too narrow, by our tests.", "With spin–orbit coupling a gap in r²SCAN+rVV10 is usually too narrow, so it needn't be nearer the real one than the gap without.", "r²SCAN+rVV10 can choose the wrong magnetic order, or give one to a crystal that really has none."], "caution": "The crystal's structure or ground state is in some doubt; see the notes after the results.", "structure": {"cell": {"a": 6.754, "b": 6.876, "c": 8.609, "alpha": 68.41, "beta": 89.74, "gamma": 72.78}, "sites": [["Cm", "2i", 0.1201, 0.1472, 0.1335], ["H", "2i", 0.0722, 0.5202, 0.7078], ["H", "2i", 0.1138, 0.298, 0.4285], ["H", "2i", 0.1789, 0.8141, 0.509], ["H", "2i", 0.4048, 0.8134, 0.4516], ["H", "2i", 0.4936, 0.3183, 0.2715], ["H", "2i", 0.4175, 0.4551, 0.8363], ["H", "2i", 0.4448, 0.5473, 0.3372], ["C", "2i", 0.263, 0.6144, 0.1134], ["C", "2i", 0.4572, 0.4953, 0.2315], ["O", "2i", 0.0015, 0.3206, 0.3443], ["O", "2i", 0.1612, 0.9768, 0.7324], ["O", "2i", 0.1736, 0.8176, 0.0788], ["O", "2i", 0.1844, 0.5179, 0.041], ["O", "2i", 0.2076, 0.2426, 0.8411], ["O", "2i", 0.2552, 0.8699, 0.415], ["O", "2i", 0.317, 0.2501, 0.5723], ["O", "2i", 0.4935, 0.0482, 0.1705], ["S", "2i", 0.2985, 0.1039, 0.7438]], "relaxed_in": "r²SCAN+rVV10", "starting_structure": "a guess, made by putting other elements into another crystal's structure, with its cell estimated from like compounds, by learned potentials and a fit to DFT's volumes"}, "values": {"mean_charges_e": {"Cm": 2.31, "H": 0.4, "C": 0.8, "O": -1.35, "S": 4.09}, "charges_of_unlike_sites_e": {"H1": 0.64, "H2": 0.65, "H3": 0.64, "H4": 0.64, "H5": 0.07, "H6": 0.11, "H7": 0.07, "C1": 1.65, "C2": -0.05, "O1": -1.27, "O2": -1.42, "O3": -1.29, "O4": -1.29, "O5": -1.42, "O6": -1.26, "O7": -1.42, "O8": -1.43}, "mean_basin_volumes_Å3": {"Cm": 16.2, "H": 3.2, "C": 7.5, "O": 14.9, "S": 3.4}}, "ground_state": {"method": "r²SCAN+rVV10", "program": "our DFT code", "energy_above_hull_meV_per_atom": 33, "magnetic_order": "ferromagnetic", "kind_of_order_is_decided_in_this_method": false}, "notes_on_the_results": {"notes": ["The remaining notes are on the crystal's structure and ground state.", "The magnetic order is undecided, since the lowest states are too close to rank with confidence.", "The gap depends on the order: in r²SCAN+rVV10 and on the same k-points, another state, with opposed spins and no net moment, has a gap that is 0.23 eV wider."]}, "run_times": {"this_property": ["Our DFT code, r²SCAN+rVV10 single point with Bader charges (38 atoms, 144 k-points, spin-polarised): 1.7 min on 16 vCPUs (Intel Xeon)."]}}